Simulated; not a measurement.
{"series": "Reactions of Ru(cyclo[CHCHCHCHN])(EtCp), by its Ru–EtCp, at models of a dielectric's sites", "what_changes": "the site", "about": "These values are gathered from the members' own records, and the series may have further members that aren't given here. A pair of members is compared in the methods that have both. The methods disagree on it if two put it in opposite orders, each by more than any stated margin, and it's otherwise too close to tell if one is within that margin. Signs are counted likewise. A percentage is null where the mean size is within the margin. Agreement between methods doesn't show that they're right.", "quantities": [{"quantity": "the reaction's enthalpy at 298 K, in kJ/mol", "methods_and_checks": ["Single points in def2-TZVPD in PySCF, on ωB97X-D3(BJ) structures (or in a few cases ωB97X-V's) that the learned potential OrbMol-v2 proposed, with harmonic thermal terms. Each is one reaction of free molecules in the gas, which was listed by rule, and the pair may react faster in another way. Against measurements on small molecules, ωB97M-V missed three of our five marks. Its reaction enthalpies are off by 7 kJ/mol on average (8%) in 27 cases with no transition metal, which passed, and by 20 (24%) in 14 with one, which missed. Its 16 rates of abstraction are off threefold on average, which passed. Its 12 other rates are off twentyfold, and their changes between like cases by 106%, which missed. The worst are its only two of transition metals: Ti(NMe2)4 with NH3 is ten million times too slow, for no known reason, and Fe(CO)4 with H2, which changes spin, 20,000 times too fast. Its 20 activation energies are off by 7 kJ/mol (42%), which missed. In that order CCSD(T), which lacks that Ti case, is off by 6%, 16%, elevenfold, eightfold and 21%. Four more cases have no calculated rate. Nearly all the rates are of silanes and germanes, and none is of Mo, W, Ru, Rh or Ir, nor of an exchange between centres, a silylation, an addition to an oxo or a transfer of O. The second reactant is a small molecule that stands for one site of a surface, and its other groups only cap the bonds that would go on into the solid. It's free in the gas, so it lacks the solid's stiffness, crowding and neighbouring sites, and a cap that bends round and binds can set a value or a trend. Each molecule is taken as a monomer, though some dimerise, as many of Al's do. No site's model was checked against a measurement on a surface. So a small difference between two sites may be chance."], "members": [{"member": "a fluoride (silica, as SiF(OSiH3)3), at its Si–F: Ru(cyclo[CHCHCHCHN])(EtCp) + SiF(OSiH3)3 → Ru(cyclo[CHCHCHCHN])F + Si(OSiH3)3(cyclo[C(CH2CH3)CHCHCHCH]) (EtCp is ethylcyclopentadienyl, C7H9)", "ωB97M-V": 390.9, "PW6B95-D3(BJ)": 398.0, "PBE0-D3(BJ)": 388.7, "r²SCAN-D4": 383.5}, {"member": "a hydride (silica, as SiH(OSiH3)3), at its Si–H: Ru(cyclo[CHCHCHCHN])(EtCp) + SiH(OSiH3)3 → RuH(cyclo[CHCHCHCHN]) + Si(OSiH3)3(cyclo[C(CH2CH3)CHCHCHCH]) (EtCp is ethylcyclopentadienyl, C7H9)", "ωB97M-V": 331.6, "PW6B95-D3(BJ)": 344.9, "PBE0-D3(BJ)": 333.3, "r²SCAN-D4": 330.2}, {"member": "a hydride on nitride (silicon nitride, as SiH(NH2)3), at its Si–H: Ru(cyclo[CHCHCHCHN])(EtCp) + SiH(NH2)3 → RuH(cyclo[CHCHCHCHN]) + Si(NH2)3(cyclo[C(CH2CH3)CHCHCHCH]) (EtCp is ethylcyclopentadienyl, C7H9)", "ωB97M-V": 345.4, "PW6B95-D3(BJ)": 357.2, "PBE0-D3(BJ)": 346.7, "r²SCAN-D4": 344.1}, {"member": "a lone silanol (silica, as Si(OH)(OSiH3)3), at its Si–OH: Ru(cyclo[CHCHCHCHN])(EtCp) + Si(OH)(OSiH3)3 → Ru(cyclo[CHCHCHCHN])(OH) + Si(OSiH3)3(cyclo[C(CH2CH3)CHCHCHCH]) (EtCp is ethylcyclopentadienyl, C7H9)", "ωB97M-V": 365.9, "PW6B95-D3(BJ)": 369.8, "PBE0-D3(BJ)": 360.6, "r²SCAN-D4": 354.1}, {"member": "a methyl (a low-k SiOCH, as Si(CH3)(OSiH3)3), at its Si–CH3: Ru(cyclo[CHCHCHCHN])(EtCp) + Si(CH3)(OSiH3)3 → Ru(cyclo[CHCHCHCHN])(CH3) + Si(OSiH3)3(cyclo[C(CH2CH3)CHCHCHCH]) (EtCp is ethylcyclopentadienyl, C7H9)", "ωB97M-V": 366.5, "PW6B95-D3(BJ)": 373.6, "PBE0-D3(BJ)": 363.3, "r²SCAN-D4": 357.3}, {"member": "a phenolic hydroxyl (an oxidised carbon mask, or a resist, as C6H5OH), at its H–OC6H5: Ru(cyclo[CHCHCHCHN])(EtCp) + C6H5OH → Ru(OC6H5)(cyclo[CHCHCHCHN]) + EtCpH (EtCp is ethylcyclopentadienyl, C7H9)", "note": "In the product the new group has bent back and binds the metal again (Ru–C 2.27 Å, order 0.21; Ru–C 2.28 Å, order 0.37), which lowers its enthalpy and entropy. A surface may not allow that, unless it's by a neighbouring group of the site itself. Its own record has other doubts.", "ωB97M-V": 235.9, "PW6B95-D3(BJ)": 234.1, "PBE0-D3(BJ)": 233.4, "r²SCAN-D4": 215.7}, {"member": "a silanol on nitride (silicon nitride, as Si(OH)(NH2)3), at its H–OSi(NH2)3: Ru(cyclo[CHCHCHCHN])(EtCp) + Si(OH)(NH2)3 → Ru(cyclo[CHCHCHCHN])(OSi(NH2)3) + EtCpH (EtCp is ethylcyclopentadienyl, C7H9)", "note": "In the product the new group has bent back and binds the metal again (Ru–N 2.18 Å, order 0.42), which lowers its enthalpy and entropy. A surface may not allow that, unless it's by a neighbouring group of the site itself. Its own record has other doubts.", "ωB97M-V": 200.9, "PW6B95-D3(BJ)": 202.4, "PBE0-D3(BJ)": 201.2, "r²SCAN-D4": 188.6}, {"member": "a silanol, in a model with no Si–H (silica, as Si(OH)4), at its H–OSi(OH)3: Ru(cyclo[CHCHCHCHN])(EtCp) + Si(OH)4 → Ru(cyclo[CHCHCHCHN])(OSi(OH)3) + EtCpH (EtCp is ethylcyclopentadienyl, C7H9)", "note": "In the product the new group has bent back and binds the metal again (Ru–O 2.19 Å, order 0.25), which lowers its enthalpy and entropy. A surface may not allow that, unless it's by a neighbouring group of the site itself.", "ωB97M-V": 232.0, "PW6B95-D3(BJ)": 233.8, "PBE0-D3(BJ)": 237.1, "r²SCAN-D4": 222.2}, {"member": "an amino group (silicon nitride, as Si(NH2)4), at its H–NHSi(NH2)3: Ru(cyclo[CHCHCHCHN])(EtCp) + Si(NH2)4 → Ru(cyclo[CHCHCHCHN])(NHSi(NH2)3) + EtCpH (EtCp is ethylcyclopentadienyl, C7H9)", "note": "In the product the new group has bent back and binds the metal again (Ru–N 2.19 Å, order 0.41), which lowers its enthalpy and entropy. A surface may not allow that, unless it's by a neighbouring group of the site itself.", "ωB97M-V": 200.4, "PW6B95-D3(BJ)": 200.9, "PBE0-D3(BJ)": 196.1, "r²SCAN-D4": 187.8}, {"member": "an amino group (silicon nitride, as Si(NH2)4), at its Si–NH2: Ru(cyclo[CHCHCHCHN])(EtCp) + Si(NH2)4 → Ru(cyclo[CHCHCHCHN])(NH2) + Si(NH2)3(cyclo[C(CH2CH3)CHCHCHCH]) (EtCp is ethylcyclopentadienyl, C7H9)", "ωB97M-V": 360.0, "PW6B95-D3(BJ)": 362.6, "PBE0-D3(BJ)": 352.9, "r²SCAN-D4": 347.9}, {"member": "an oxygen vacancy, which is an Si–Si bond (silica, as Si(OH)3(Si(OH)3)), at its Si–Si(OH)3: Ru(cyclo[CHCHCHCHN])(EtCp) + Si(OH)3(Si(OH)3) → Ru(cyclo[CHCHCHCHN])(Si(OH)3) + Si(OH)3(cyclo[C(CH2CH3)CHCHCHCH]) (EtCp is ethylcyclopentadienyl, C7H9)", "note": "In the product the new group has bent back and binds the metal again (Ru–O 2.21 Å, order 0.32), which lowers its enthalpy and entropy. A surface may not allow that, unless it's by a neighbouring group of the site itself.", "ωB97M-V": 281.0, "PW6B95-D3(BJ)": 292.3, "PBE0-D3(BJ)": 290.3, "r²SCAN-D4": 278.9}], "agreement": {"margin": 4.0, "all methods": {"on_each_member's_sign": {"agree": 11, "disagree": 0}, "on_each_pair's_order": {"agree": 51, "disagree": 0, "too_close_to_tell": 4}}, "PW6B95-D3(BJ) against ωB97M-V": {"on_each_member's_sign": {"agree": 11, "disagree": 0}, "on_each_pair's_order": {"agree": 52, "disagree": 0, "too_close_to_tell": 3}, "mean_difference": 5.37, "mean_absolute_difference_as_percent_of_the_mean_size": 1.9, "mean_absolute_difference_in_changes_between_members_as_percent_of_their_mean_size": 7.1}, "PBE0-D3(BJ) against ωB97M-V": {"on_each_member's_sign": {"agree": 11, "disagree": 0}, "on_each_pair's_order": {"agree": 52, "disagree": 0, "too_close_to_tell": 3}, "mean_difference": -0.627, "mean_absolute_difference_as_percent_of_the_mean_size": 1.3, "mean_absolute_difference_in_changes_between_members_as_percent_of_their_mean_size": 6.6}, "r²SCAN-D4 against ωB97M-V": {"on_each_member's_sign": {"agree": 11, "disagree": 0}, "on_each_pair's_order": {"agree": 51, "disagree": 0, "too_close_to_tell": 4}, "mean_difference": -9.11, "mean_absolute_difference_as_percent_of_the_mean_size": 3.0, "mean_absolute_difference_in_changes_between_members_as_percent_of_their_mean_size": 7.8}}}, {"quantity": "the enthalpy of the fastest path's highest saddle over the free reactants at 298 K, in kJ/mol", "methods_and_checks": ["Single points in def2-TZVPD in PySCF, on ωB97X-D3(BJ) structures (or in a few cases ωB97X-V's) that the learned potential OrbMol-v2 proposed, with harmonic thermal terms. Each is one reaction of free molecules in the gas, which was listed by rule, and the pair may react faster in another way. Against measurements on small molecules, ωB97M-V missed three of our five marks. Its reaction enthalpies are off by 7 kJ/mol on average (8%) in 27 cases with no transition metal, which passed, and by 20 (24%) in 14 with one, which missed. Its 16 rates of abstraction are off threefold on average, which passed. Its 12 other rates are off twentyfold, and their changes between like cases by 106%, which missed. The worst are its only two of transition metals: Ti(NMe2)4 with NH3 is ten million times too slow, for no known reason, and Fe(CO)4 with H2, which changes spin, 20,000 times too fast. Its 20 activation energies are off by 7 kJ/mol (42%), which missed. In that order CCSD(T), which lacks that Ti case, is off by 6%, 16%, elevenfold, eightfold and 21%. Four more cases have no calculated rate. Nearly all the rates are of silanes and germanes, and none is of Mo, W, Ru, Rh or Ir, nor of an exchange between centres, a silylation, an addition to an oxo or a transfer of O. The second reactant is a small molecule that stands for one site of a surface, and its other groups only cap the bonds that would go on into the solid. It's free in the gas, so it lacks the solid's stiffness, crowding and neighbouring sites, and a cap that bends round and binds can set a value or a trend. Each molecule is taken as a monomer, though some dimerise, as many of Al's do. No site's model was checked against a measurement on a surface. So a small difference between two sites may be chance."]}]}